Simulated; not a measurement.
{"material": "I-42d CdSnP₂(101) on P4₂/mnm TiO₂(110)", "family": "junctions of semiconductors and insulators", "design": {"substrate": "TiO2", "film": "CdSnP2", "fit": 1}, "method": "One abrupt interface between two stoichiometric slabs in vacuum, at 0 K, with the film strained to the substrate. Indices are on the axes of each space group's standard setting. Each crystal was relaxed beforehand in r²SCAN+rVV10 in VASP. The learned potential PET-MAD ranked its faces and endings, and with D3 chose the arrangement, and but for magnetic metals and some other magnets set the film's thinning and inner displacements and each slab's far face, which DFT holds as they are. r²SCAN+rVV10 in our DFT code (PAW, 480 eV, dipole correction) relaxed up to 6 Å on each side of the interface, and the same atoms of each slab alone, for up to three pairs of endings. The values are those of the pair with the highest work of separation less the cost of its two cuts, which is the potential's less what the bare slabs gain in DFT. Band edges are those of the unstrained bulk crystals in HSE06, plus any spin–orbit shift from r²SCAN in VASP, lined up by the atoms' potentials in each slab's middle, and followed to the interface along any field there.", "check_against_measurements": {"summary": "The valence offsets were compared with published measurements on 103 pairs, whatever face was measured, and the conduction offsets on 40, many of them derived from measured gaps. They were 0.91 and 0.93 eV off (root mean square). Half of the valence offsets were within 0.38 eV, but 19 missed by over 1 eV, and the worst by 3.9 eV. Sorted afterwards, those with a face that is said to be made neutral by a partly filled plane, or with a warning of a field, did no better than predicting no change, and those with a gap of over 6 eV were about 1.2 eV off. The work and the dipole are unchecked. About a fifth of the library was added after this comparison: most of its magnets, ordered alloys and semimetals, every crystal of over 24 atoms, and those with Pr, Nd or a noble gas.", "properties": {"valence offset": {"bar": "missed, with a mean error in a change of 0.92 eV, against a bar of 0.35 and 1.76 for predicting no change", "least_change_taken_as_resolved": "0.95 eV"}, "conduction offset": {"bar": "missed, with a mean error in a change of 0.70 eV, against a bar of 0.35 and 1.42 for predicting no change", "least_change_taken_as_resolved": "0.95 eV"}}}, "known_limit": "Our DFT code often warns that a k-mesh, which is shifted off Γ, lacks the crystal's symmetry. For 107 bulk crystals with that warning, the HSE06 gaps were within 0.1 eV of VASP's. Its effect on the slabs is untested.", "warnings": ["Nothing tests how far the two crystals would react in time, or whether this interface could be grown. Other faces, endings or oxygen contents can give very different values."], "caution": "Some of these results are doubtful; see the notes after them.", "substrate": {"formula": "TiO2", "space_group": "P4_2/mnm", "lattice_lengths_A": [4.587, 4.587, 2.957], "face": "(110)", "cells_in_the_ending": 1, "outer_planes_before_relaxing": "O, Ti₂O₂ at 1.3 Å, O at 2.5 Å", "on_the_relaxed_bare_face": "each element's outermost atom lies at a depth of 0.0 Å for O and 1.1 Å for Ti", "hse06_gap_eV": 3.37, "r2scan_rvv10_gap_without_spin_orbit_coupling_eV": 2.21, "spin_orbit_coupling_included": false, "bare_ionisation_energy_eV": 8.07, "bare_electron_affinity_eV": 4.69}, "film": {"formula": "CdSnP2", "space_group": "I-42d", "lattice_lengths_A": [5.911, 5.911, 11.564], "face": "(101)", "cells_in_the_ending": 2, "outer_planes_before_relaxing": "P, Cd₂ at 0.7 Å, P₂ at 1.4 Å, Sn₂ at 2.0 Å", "on_the_relaxed_bare_face": "each element's outermost atom lies at a depth of 0.0 Å for P, 0.8 Å for Cd and 1.6 Å for Sn", "note": "The lattice lengths are the unstrained crystal's, and the bare levels the strained film's.", "hse06_gap_eV": 1.2, "r2scan_rvv10_gap_without_spin_orbit_coupling_eV": 0.82, "spin_orbit_coupling_included": true, "bare_ionisation_energy_eV": 5.12, "bare_electron_affinity_eV": 3.92}, "fit": "2 cells of CdSnP₂(101) on 4 of TiO₂(110), with [010] along [001], in 76.7 Å² and 224 atoms; the film is strained by +0.1% and −0.1% in the plane and +0.1% along its normal", "values": {"valence_offset_eV": 2.53, "conduction_offset_eV": 0.36, "work_of_separation_J_per_m2": 0.58, "shortest_distance_across_A": 2.29, "interface_dipole_eV": -0.41, "alignment": "staggered (type II), with the lower conduction edge in TiO₂ and the higher valence edge in CdSnP₂"}, "standard_errors": {}, "definitions": {"valence_offset_eV": "The film's valence edge less the substrate's.", "conduction_offset_eV": "The film's conduction edge less the substrate's.", "work_of_separation_J_per_m2": "The energy to part the interface into two relaxed slabs, with the film still strained.", "shortest_distance_across_A": "The shortest distance between an atom of the substrate and one of the film.", "interface_dipole_eV": "How far joining raises the film's levels against the substrate's, from where a common vacuum level puts them."}, "search": ["the learned potential PET-MAD, with D3's dispersion, relaxed 32 placings of 2 pairs of endings, and has a work of separation of 0.73 J/m² for this one", "TiO₂ ends, before relaxing and in one cell of its face, in O, Ti₂O₂ at 1.3 Å, O at 2.5 Å", "CdSnP₂(101) is made neutral by a partly filled outer plane, and ends, before relaxing and in 2 cells of its face, in P, Cd₂ at 0.7 Å, P₂ at 1.4 Å, Sn₂ at 2.0 Å"], "other_endings": ["in the same DFT with CdSnP₂ ending in Cd, P at 0.7 Å, Cd at 1.3 Å, P₂ at 2.0 Å, which ranks 0.08 J/m² behind: valence offset +2.44 eV, conduction offset +0.26 eV, dipole −0.25 eV and work of separation 0.45 J/m², with a bare ionisation energy of 5.38 eV for CdSnP₂ and Cd–O nearest across (its joined cell's furthest atom, of Cd, moved 0.87 Å)"], "bonding": "shortest distance across 2.29 Å (Cd–O, the film's atom first); contacts within 1.17 times their covalent radii and 0.7 Å of both atoms' shortest: Cd–O 2.6 per nm² at 2.29–2.35 Å, P–Ti 1.3 per nm² at 2.65 Å", "structure": {"cell_A": [[5.915, 0.0, 0.0], [0.0, 12.975, 0.0], [0.0, 0.0, 60.48]], "symbols": "O Ti Ti O O O O Ti Ti O O O O Ti Ti O O O O Ti Ti O O O O Ti Ti O O O O Ti Ti O O O O Ti Ti O O O O Ti Ti O O O O Ti Ti O O O O Ti Ti O O O O Ti Ti O O O O Ti Ti O O O O Ti Ti O O O O Ti Ti O O O O Ti Ti O O O O Ti Ti O O O O Ti Ti O O O O Ti Ti O O O O Ti Ti O O O O Ti Ti O O O O Ti Ti O O O O Ti Ti O O O O Ti Ti O O O O Ti Ti O O O P Cd Cd P P Sn Sn P P Sn Sn P P Cd Cd P P Cd Cd P P Sn Sn P P Sn Sn P P Cd Cd P P Cd Cd P P Sn Sn P P Sn Sn P P Cd Cd P P Cd Cd P P Sn Sn P P Sn Sn P P Cd Cd P P Cd Cd P P Sn Sn P P Sn Sn P P Cd Cd P", "substrate_atoms": 144, "positions_from_the_learned_potential_A": [[0.01, 12.97, 7.41], [0.0, 3.24, 8.86], [1.5, 0.0, 8.47], [1.48, 2.03, 8.53], [1.48, 4.46, 8.54], [0.0, 0.0, 9.94], [0.0, 3.24, 10.66], [0.01, 12.97, 11.8], [1.48, 3.24, 12.02], [1.48, 5.19, 11.9], [1.48, 1.3, 11.9], [0.0, 3.24, 13.19], [0.0, 0.0, 13.9], [0.0, 3.24, 15.17], [1.48, 0.0, 15.17], [1.48, 1.97, 15.17], [1.48, 4.51, 15.17], [0.0, 0.0, 16.44], [0.0, 3.24, 17.14], [0.0, 0.0, 18.41], [1.48, 3.24, 18.41], [1.48, 5.22, 18.41], [1.48, 1.27, 18.41], [0.0, 3.24, 19.68], [0.0, 0.0, 20.38], [5.9, 3.29, 21.67], [1.5, 0.07, 21.58], [1.47, 1.97, 21.65], [1.48, 4.55, 21.64], [0.02, 12.93, 22.9], [0.02, 3.28, 23.6], [5.91, 12.92, 24.68], [1.4, 3.24, 25.09], [1.45, 5.25, 25.01], [1.44, 1.22, 25.04], [5.83, 3.25, 26.13], [0.01, 6.48, 7.41], [0.0, 9.73, 8.86], [1.5, 6.49, 8.47], [1.48, 8.51, 8.53], [1.48, 10.95, 8.54], [0.0, 6.49, 9.94], [0.0, 9.73, 10.66], [0.01, 6.49, 11.8], [1.48, 9.73, 12.02], [1.48, 11.67, 11.9], [1.48, 7.79, 11.9], [0.0, 9.73, 13.19], [0.0, 6.49, 13.9], [0.0, 9.73, 15.17], [1.48, 6.49, 15.17], [1.48, 8.46, 15.17], [1.48, 11.0, 15.17], [0.0, 6.49, 16.44], [0.0, 9.73, 17.14], [0.0, 6.49, 18.41], [1.48, 9.73, 18.41], [1.48, 11.71, 18.41], [1.48, 7.76, 18.41], [0.0, 9.73, 19.68], [0.0, 6.49, 20.38], [5.91, 9.78, 21.7], [1.48, 6.55, 21.55], [1.48, 8.44, 21.66], [1.49, 11.01, 21.67], [5.91, 6.51, 22.92], [0.0, 9.71, 23.63], [5.9, 6.5, 24.71], [1.49, 9.77, 24.89], [1.5, 11.73, 25.02], [1.46, 7.7, 25.1], [0.03, 9.7, 26.18], [2.97, 12.97, 7.41], [2.96, 3.24, 8.86], [4.45, 0.0, 8.47], [4.44, 2.03, 8.53], [4.44, 4.46, 8.54], [2.96, 0.0, 9.94], [2.96, 3.24, 10.66], [2.97, 12.97, 11.8], [4.44, 3.24, 12.02], [4.44, 5.19, 11.9], [4.44, 1.3, 11.9], [2.96, 3.24, 13.19], [2.96, 0.0, 13.9], [2.96, 3.24, 15.17], [4.44, 0.0, 15.17], [4.44, 1.97, 15.17], [4.44, 4.51, 15.17], [2.96, 0.0, 16.44], [2.96, 3.24, 17.14], [2.96, 0.0, 18.41], [4.44, 3.24, 18.41], [4.44, 5.22, 18.41], [4.44, 1.27, 18.41], [2.96, 3.24, 19.68], [2.96, 0.0, 20.38], [2.93, 3.3, 21.67], [4.42, 0.07, 21.57], [4.44, 1.97, 21.66], [4.43, 4.55, 21.66], [2.95, 0.02, 22.93], [2.92, 3.25, 23.58], [2.98, 0.07, 24.84], [4.39, 3.26, 24.82], [4.42, 5.25, 24.99], [4.5, 1.25, 24.84], [2.96, 3.21, 26.07], [2.97, 6.48, 7.41], [2.96, 9.73, 8.86], [4.45, 6.49, 8.47], [4.44, 8.51, 8.53], [4.44, 10.95, 8.54], [2.96, 6.49, 9.94], [2.96, 9.73, 10.66], [2.97, 6.49, 11.8], [4.44, 9.73, 12.02], [4.44, 11.67, 11.9], [4.44, 7.79, 11.9], [2.96, 9.73, 13.19], [2.96, 6.49, 13.9], [2.96, 9.73, 15.17], [4.44, 6.49, 15.17], [4.44, 8.46, 15.17], [4.44, 11.0, 15.17], [2.96, 6.49, 16.44], [2.96, 9.73, 17.14], [2.96, 6.49, 18.41], [4.44, 9.73, 18.41], [4.44, 11.71, 18.41], [4.44, 7.76, 18.41], [2.96, 9.73, 19.68], [2.96, 6.49, 20.38], [2.95, 9.78, 21.68], [4.43, 6.55, 21.55], [4.44, 8.44, 21.66], [4.43, 11.01, 21.67], [2.95, 6.5, 22.94], [2.97, 9.7, 23.64], [2.93, 6.46, 24.74], [4.41, 9.72, 25.14], [4.44, 11.74, 25.02], [4.42, 7.69, 25.09], [2.92, 9.7, 26.18], [0.72, 9.14, 53.07], [1.12, 6.58, 52.31], [3.41, 0.13, 52.16], [5.81, 4.3, 52.27], [2.32, 10.44, 52.15], [1.5, 2.31, 51.64], [4.51, 9.0, 51.47], [3.16, 6.92, 50.84], [5.66, 0.47, 50.86], [4.45, 4.85, 50.2], [1.16, 11.45, 50.05], [2.76, 3.07, 49.53], [5.77, 9.47, 49.36], [4.25, 1.14, 48.79], [1.48, 7.5, 48.89], [5.76, 5.62, 48.17], [2.74, 12.12, 48.19], [1.33, 3.66, 47.5], [4.28, 10.15, 47.5], [5.76, 1.69, 46.8], [2.8, 8.18, 46.8], [1.32, 12.72, 46.18], [4.28, 6.23, 46.18], [2.85, 4.27, 45.52], [5.8, 10.76, 45.52], [4.28, 2.31, 44.86], [1.32, 8.8, 44.86], [2.8, 0.37, 44.25], [5.76, 6.85, 44.25], [4.29, 11.37, 43.54], [1.33, 4.88, 43.54], [5.71, 2.93, 42.89], [2.75, 9.42, 42.89], [1.33, 0.98, 42.23], [4.28, 7.46, 42.23], [5.76, 11.98, 41.53], [2.8, 5.49, 41.53], [1.32, 10.03, 40.91], [4.28, 3.54, 40.91], [2.85, 1.58, 40.25], [5.8, 8.07, 40.25], [4.28, 12.6, 39.59], [1.32, 6.11, 39.59], [2.8, 10.65, 38.98], [5.76, 4.16, 38.98], [4.29, 8.68, 38.27], [1.33, 2.19, 38.27], [5.71, 0.24, 37.62], [2.75, 6.73, 37.62], [1.33, 11.26, 36.97], [4.28, 4.78, 36.97], [5.76, 9.29, 36.26], [2.8, 2.8, 36.26], [1.32, 7.34, 35.65], [4.28, 0.86, 35.65], [2.85, 11.87, 34.99], [5.8, 5.38, 34.99], [4.28, 9.91, 34.32], [1.32, 3.42, 34.32], [2.8, 7.96, 33.71], [5.76, 1.48, 33.71], [4.29, 5.99, 33.01], [1.33, 12.48, 33.01], [5.67, 10.55, 32.29], [2.81, 4.03, 32.36], [1.32, 8.58, 31.71], [4.38, 2.13, 31.62], [5.8, 6.59, 31.08], [2.76, 0.16, 31.11], [1.52, 4.83, 30.31], [4.13, 11.19, 30.33], [2.87, 9.08, 29.72], [0.11, 2.81, 29.71], [4.64, 7.33, 28.94], [1.37, 0.7, 29.08], [2.92, 5.54, 28.31], [5.12, 12.28, 28.21], [4.24, 3.29, 27.99], [1.09, 8.82, 27.91], [3.5, 0.64, 27.57]], "relaxed_positions_A": [[0.01, 12.97, 7.41], [0.0, 3.24, 8.86], [1.5, 0.0, 8.47], [1.48, 2.03, 8.53], [1.48, 4.46, 8.54], [0.0, 0.0, 9.94], [0.0, 3.24, 10.66], [0.01, 12.97, 11.8], [1.48, 3.24, 12.02], [1.48, 5.19, 11.9], [1.48, 1.3, 11.9], [0.0, 3.24, 13.19], [0.0, 0.0, 13.9], [0.0, 3.24, 15.17], [1.48, 0.0, 15.17], [1.48, 1.97, 15.17], [1.48, 4.51, 15.17], [0.0, 0.0, 16.44], [0.0, 3.24, 17.14], [0.0, 0.0, 18.41], [1.48, 3.24, 18.41], [1.48, 5.22, 18.41], [1.48, 1.27, 18.41], [0.0, 3.24, 19.68], [0.0, 0.0, 20.38], [5.89, 3.26, 21.69], [1.48, 0.02, 21.58], [1.47, 1.97, 21.64], [1.48, 4.55, 21.63], [0.02, 12.94, 22.92], [0.02, 3.28, 23.59], [5.91, 12.93, 24.71], [1.41, 3.25, 25.06], [1.45, 5.25, 25.01], [1.43, 1.22, 25.06], [5.84, 3.25, 26.13], [0.01, 6.48, 7.41], [0.0, 9.73, 8.86], [1.5, 6.49, 8.47], [1.48, 8.51, 8.53], [1.48, 10.95, 8.54], [0.0, 6.49, 9.94], [0.0, 9.73, 10.66], [0.01, 6.49, 11.8], [1.48, 9.73, 12.02], [1.48, 11.67, 11.9], [1.48, 7.79, 11.9], [0.0, 9.73, 13.19], [0.0, 6.49, 13.9], [0.0, 9.73, 15.17], [1.48, 6.49, 15.17], [1.48, 8.46, 15.17], [1.48, 11.0, 15.17], [0.0, 6.49, 16.44], [0.0, 9.73, 17.14], [0.0, 6.49, 18.41], [1.48, 9.73, 18.41], [1.48, 11.71, 18.41], [1.48, 7.76, 18.41], [0.0, 9.73, 19.68], [0.0, 6.49, 20.38], [5.91, 9.76, 21.74], [1.48, 6.51, 21.58], [1.48, 8.44, 21.65], [1.48, 11.01, 21.66], [5.91, 6.51, 22.93], [0.01, 9.72, 23.63], [5.9, 6.5, 24.74], [1.52, 9.77, 24.97], [1.51, 11.74, 25.03], [1.47, 7.7, 25.11], [0.05, 9.7, 26.17], [2.97, 12.97, 7.41], [2.96, 3.24, 8.86], [4.45, 0.0, 8.47], [4.44, 2.03, 8.53], [4.44, 4.46, 8.54], [2.96, 0.0, 9.94], [2.96, 3.24, 10.66], [2.97, 12.97, 11.8], [4.44, 3.24, 12.02], [4.44, 5.19, 11.9], [4.44, 1.3, 11.9], [2.96, 3.24, 13.19], [2.96, 0.0, 13.9], [2.96, 3.24, 15.17], [4.44, 0.0, 15.17], [4.44, 1.97, 15.17], [4.44, 4.51, 15.17], [2.96, 0.0, 16.44], [2.96, 3.24, 17.14], [2.96, 0.0, 18.41], [4.44, 3.24, 18.41], [4.44, 5.22, 18.41], [4.44, 1.27, 18.41], [2.96, 3.24, 19.68], [2.96, 0.0, 20.38], [2.93, 3.27, 21.71], [4.37, 0.03, 21.66], [4.44, 1.97, 21.66], [4.43, 4.55, 21.65], [2.96, 0.02, 22.94], [2.93, 3.27, 23.58], [2.96, 0.06, 24.99], [4.41, 3.24, 24.88], [4.43, 5.26, 25.01], [4.51, 1.25, 24.85], [2.97, 3.22, 26.07], [2.97, 6.48, 7.41], [2.96, 9.73, 8.86], [4.45, 6.49, 8.47], [4.44, 8.51, 8.53], [4.44, 10.95, 8.54], [2.96, 6.49, 9.94], [2.96, 9.73, 10.66], [2.97, 6.49, 11.8], [4.44, 9.73, 12.02], [4.44, 11.67, 11.9], [4.44, 7.79, 11.9], [2.96, 9.73, 13.19], [2.96, 6.49, 13.9], [2.96, 9.73, 15.17], [4.44, 6.49, 15.17], [4.44, 8.46, 15.17], [4.44, 11.0, 15.17], [2.96, 6.49, 16.44], [2.96, 9.73, 17.14], [2.96, 6.49, 18.41], [4.44, 9.73, 18.41], [4.44, 11.71, 18.41], [4.44, 7.76, 18.41], [2.96, 9.73, 19.68], [2.96, 6.49, 20.38], [2.95, 9.75, 21.72], [4.43, 6.51, 21.58], [4.44, 8.43, 21.65], [4.43, 11.01, 21.67], [2.95, 6.5, 22.95], [2.98, 9.69, 23.63], [2.94, 6.46, 24.78], [4.44, 9.72, 25.1], [4.44, 11.73, 25.03], [4.43, 7.7, 25.08], [2.95, 9.71, 26.16], [0.67, 9.15, 53.06], [1.07, 6.58, 52.29], [3.35, 0.13, 52.15], [5.75, 4.3, 52.26], [2.26, 10.44, 52.14], [1.44, 2.31, 51.62], [4.45, 9.01, 51.46], [3.1, 6.93, 50.83], [5.6, 0.47, 50.84], [4.39, 4.85, 50.19], [1.1, 11.46, 50.04], [2.71, 3.07, 49.52], [5.71, 9.47, 49.35], [4.2, 1.14, 48.77], [1.43, 7.5, 48.88], [5.7, 5.62, 48.15], [2.68, 12.12, 48.17], [1.27, 3.67, 47.49], [4.23, 10.16, 47.49], [5.7, 1.7, 46.78], [2.75, 8.18, 46.78], [1.26, 12.73, 46.17], [4.22, 6.24, 46.17], [2.79, 4.28, 45.51], [5.75, 10.77, 45.51], [4.22, 2.32, 44.85], [1.26, 8.8, 44.85], [2.75, 0.37, 44.24], [5.7, 6.86, 44.24], [4.23, 11.37, 43.53], [1.27, 4.89, 43.53], [5.65, 2.93, 42.87], [2.7, 9.42, 42.87], [1.27, 0.98, 42.22], [4.23, 7.47, 42.22], [5.7, 11.98, 41.51], [2.75, 5.5, 41.51], [1.26, 10.04, 40.9], [4.22, 3.55, 40.9], [2.79, 1.59, 40.24], [5.75, 8.08, 40.24], [4.22, 12.6, 39.58], [1.26, 6.12, 39.58], [2.75, 10.66, 38.97], [5.7, 4.17, 38.97], [4.23, 8.68, 38.26], [1.27, 2.2, 38.26], [5.65, 0.25, 37.61], [2.7, 6.73, 37.61], [1.27, 11.27, 36.95], [4.23, 4.78, 36.95], [5.7, 9.3, 36.25], [2.75, 2.81, 36.25], [1.26, 7.35, 35.63], [4.22, 0.86, 35.63], [2.79, 11.88, 34.97], [5.75, 5.39, 34.97], [4.22, 9.92, 34.31], [1.26, 3.43, 34.31], [2.75, 7.97, 33.7], [5.7, 1.48, 33.7], [4.23, 6.0, 32.99], [1.27, 12.48, 32.99], [5.61, 10.56, 32.25], [2.75, 4.04, 32.33], [1.28, 8.59, 31.7], [4.33, 2.13, 31.62], [5.73, 6.6, 31.07], [2.7, 0.16, 31.07], [1.45, 4.85, 30.31], [4.08, 11.2, 30.3], [2.8, 9.11, 29.67], [0.08, 2.8, 29.72], [4.53, 7.32, 28.96], [1.28, 0.68, 29.07], [2.82, 5.56, 28.27], [5.1, 12.27, 28.16], [4.15, 3.31, 28.09], [0.96, 8.59, 27.95], [3.43, 0.62, 27.54]], "largest_force_eV_per_A": 0.05}, "notes_on_the_results": {"warnings": ["CdSnP₂'s bare levels, and so the dipole, are those of its partly filled plane, and may be far from a real surface's. So may the line-up, where the crystals hardly bond.", "The joined cell has rearranged, moving an atom of Cd in CdSnP₂ by 1.3 Å, and another search could end elsewhere.", "The crystals have begun to react or mix, and the values include that. These atoms have lost at least half of their shortest bonds to their own crystal, and are bonded to the other: 1 Cd of CdSnP₂ (from P to O).", "Alone, the slab of CdSnP₂ has rearranged, moving an atom of Cd by 2.1 Å. Its bare levels are that slab's, and the work is measured against it."]}, "run_times": ["structure search with the learned potential PET-MAD and D3 (224 atoms): 538 s on 16 vCPUs (AMD EPYC).", "r²SCAN+rVV10 potentials and edges of a bulk crystal in our DFT code, 2 runs (6 to 8 atoms): 4 to 12 s each on 16 vCPUs (AMD EPYC).", "HSE06 band edges of a bulk crystal in our DFT code, 2 runs (6 to 8 atoms): 6 to 9 s each on 16 vCPUs (AMD EPYC).", "r²SCAN+rVV10 relaxation of a slab in our DFT code, 5 runs (80 to 224 atoms): 105 to 4,036 s each on 16 vCPUs (AMD EPYC).", "r²SCAN+rVV10 single point of a slab in our DFT code, 5 runs (80 to 224 atoms): 60 to 408 s each on 16 vCPUs (AMD EPYC)."]}